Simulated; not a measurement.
{"title": "Diffusion of S through ScAl, as an interstitial", "series": ["Light impurities in ScAl, between the sites", "S in intermetallic compounds, between the sites"], "method": "Plane-wave PAW DFT in VASP 6.6.1, in a neutral periodic cell of the ideal crystal, of fixed size, with no spin–orbit coupling. The supercells have no spin, though PBEsol tested the guest's main structures for a moment. The learned potentials PET-OMat-S 1.0 and PET-MAD-S 1.6 proposed structures and shaped the optimiser's steps, and give none of the values. r²SCAN relaxed them with quicker settings: a coarse 2×2×2 k-mesh, a smearing of 0.2 eV, a cutoff of 400 eV, and softer PAW datasets, some with fewer semicore shells. Those also gave the guest's force constants, by central differences with the host held still. Its final energies are single points at 500 eV, with the recommended or harder datasets, on a 4×4×4 mesh in the coarse mesh's density (Harris's energy), extrapolated from a smearing of 0.1 eV to none. For those each structure was given any symmetry that it had within 0.1 Å, and stretched to those datasets' lattice, which was relaxed at 800 eV. r²SCAN+rVV10, PBEsol and RPBE gave single points at those structures on the coarse mesh, stretched to each one's own lattice (for r²SCAN+rVV10 only to first order, by the pressure), and take r²SCAN's correction for the mesh and its force constants. Each relaxed its own gases and elements.", "search": "Between them the potentials found 5 forms and tried 24 paths. r²SCAN's runs on those that could matter numbered 4 for single points, 1 for relaxations and 1 for searches for saddles. Each new saddle that converged was followed down to its ends. Twenty random cases were searched again, harder and from another seed but with the same potentials. They gave no path that was over 0.02 eV (1%) lower. The guest may push out a host atom that stays near, but the crystal has no other defect. In a real film, grain boundaries are often much faster than the lattice.", "definitions": "A migration barrier is the highest saddle of the lowest path found on which the guest can travel without end in those directions, over its lowest form. Directions are on the conventional cell's three axes. The diffusivity is a lone interstitial's, from harmonic transition-state theory for each hop found, summed over the crystal's network of them. It counts only the guest's own vibrations, and leaves out the host's, tunnelling, recrossing, expansion, melting and changes of phase. The theory fails where a barrier is under a few kT, and an error of 0.1 eV is 0.75 decades at 400 °C. The activation energy and D₀ are those of the tangent to ln D against 1/kT. The permeability is the interstitials' steady flux times a film's thickness, with 1 bar of each named gas on one side and no guest on the other. It assumes a dilute solution, surfaces in equilibrium with the gases, and that no compound of the guest forms, so under a reactive gas it's only a coefficient, to be scaled down to the guest's real activity. A relaxation volume is the defect's swelling of the crystal at a fixed shape: the rise in the cell's pressure times its volume, over the bulk modulus for an even scaling of the perfect crystal. A free crystal's can differ much where the crystal is anisotropic or its atoms shift under pressure, and a small one even in sign. The strain energy is roughly what the even swelling would release, and hasn't been taken off.", "known_errors": "We found no sound measurement for this sort of guest and host, so these values are unchecked. In tests, a still finer mesh moved barriers by up to 0.04 eV (3%) in eight cases, harder datasets at 600 eV by up to 0.01 eV (1%) in six, and a self-consistent density by as much in five. The fine mesh's own correction can be 0.2 eV (about 10%), so the path that the coarse one chose may not be quite the lowest. The cell's size wasn't tested. Relaxation volumes come from the coarse mesh, and were up to 12% off for five interstitials, and probably about 20% for copper's vacancy, though one doubtful test gave 50%. A hop that seemed to lie well under the highest had only one single point, which can miss its top.", "doubts": ["Some of these results are doubtful; see the notes after them."], "host": {"name": "ScAl", "structure": "CsCl type", "space_group": "Pm-3m (221)", "r²SCAN lattice constants, Å": [3.372, 3.372, 3.372], "r²SCAN bulk modulus, under a uniform stretch with no relaxation, GPa": 83, "supercell": "108 sites, about 14 Å or more from their images", "formation energy, eV per atom": {"r²SCAN": -0.48, "r²SCAN+rVV10": -0.49, "PBEsol": -0.46, "RPBE": -0.43}, "r²SCAN mean Bader charges, e": {"Sc": 1.28, "Al": -1.28}}, "traps": "In r²SCAN, the Al vacancy binds this guest by 1.47 eV. In r²SCAN, the Sc vacancy binds this guest by 0.52 eV. That vacancy isn't a plain one: with the guest a host atom takes another element's site. With vacancies in equilibrium, r²SCAN has at most about 10^-1 of the guests as interstitials at 400 °C. So a measured diffusivity would be that much lower, unless the guest moves faster with vacancies, which wasn't calculated. Such traps lower the effective diffusivity, but not the steady permeation by interstitials.", "values": {"migration barrier in all three dimensions, eV": {"static": {"r²SCAN": 1.12, "r²SCAN+rVV10": 1.12, "PBEsol": 0.98, "RPBE": 0.98}, "with zero-point energies": {"r²SCAN": 1.1, "r²SCAN+rVV10": 1.1, "PBEsol": 0.96, "RPBE": 0.95}}, "agreement": "r²SCAN, r²SCAN+rVV10, PBEsol and RPBE put the lowest static barrier from 0.98 to 1.12 eV, a spread of 13% of r²SCAN's value.", "diffusivity": {"log₁₀ D, with D in m²/s": {"100 °C": {"r²SCAN": -21.1, "r²SCAN+rVV10": -21.1, "PBEsol": -19.3, "RPBE": -19.1}, "400 °C": {"r²SCAN": -14.4, "r²SCAN+rVV10": -14.4, "PBEsol": -13.4, "RPBE": -13.3}, "800 °C": {"r²SCAN": -11.3, "r²SCAN+rVV10": -11.3, "PBEsol": -10.6, "RPBE": -10.6}}, "activation energy at 400 °C, eV": {"r²SCAN": 1.12, "r²SCAN+rVV10": 1.12, "PBEsol": 0.98, "RPBE": 0.97}, "log₁₀ D₀ at 400 °C, with D₀ in m²/s": {"r²SCAN": -6.0, "r²SCAN+rVV10": -6.0, "PBEsol": -6.0, "RPBE": -6.0}}, "log₁₀ of the permeability, in atoms m⁻¹ s⁻¹": {"under S₂": {"100 °C": {"r²SCAN": 16.5, "r²SCAN+rVV10": 18.7, "PBEsol": 20.4, "RPBE": 13.4}, "400 °C": {"r²SCAN": 17.0, "r²SCAN+rVV10": 18.2, "PBEsol": 19.2, "RPBE": 15.3}, "800 °C": {"r²SCAN": 17.3, "r²SCAN+rVV10": 18.1, "PBEsol": 18.7, "RPBE": 16.3}}, "under H₂S and H₂": {"100 °C": {"r²SCAN": 8.5, "r²SCAN+rVV10": 10.8, "PBEsol": 10.5, "RPBE": 6.1}, "400 °C": {"r²SCAN": 13.7, "r²SCAN+rVV10": 14.9, "PBEsol": 14.7, "RPBE": 12.3}, "800 °C": {"r²SCAN": 16.2, "r²SCAN+rVV10": 17.0, "PBEsol": 16.8, "RPBE": 15.3}}}}, "the lowest form, in r²SCAN": {"form": "The guest lies 1.69 Å from the nearest site, which is one of Al.", "guest's nearest atoms' distances, Å": {"Al": [2.22, 2.22], "Sc": [2.43, 2.43, 2.43, 2.43]}, "guest's Bader charge, e": -2.03, "guest's Bader volume, Å³": 21.7, "quanta of the guest's vibrations, meV": [45, 45, 51], "relaxation volume, Å³": 24.9, "strain energy of the fixed cell, eV": 0.08, "atoms around the guest (x y z from it, Å)": "Al 0.00 2.22 0.00; Al 0.00 -2.22 0.00; Sc -1.72 0.00 1.72; Sc 1.72 0.00 -1.72; Sc -1.72 0.00 -1.72; Sc 1.72 0.00 1.72; Al 0.00 -1.75 3.33; Al -3.33 -1.75 0.00"}, "the highest saddle for travel in all three dimensions, in r²SCAN": {"on a hop in which": "the guest moves 2.38 Å", "form": "The guest lies 1.1 Å from the nearest site, which is one of Al. Site with no atom of its own within 0.7 Å: Al (1.1 Å from the guest). An atom of Al (2.2 Å from the guest) lies off the sites, or shares one.", "guest's nearest atoms' distances, Å": {"Al": [2.18, 2.82, 2.82], "Sc": [2.44, 2.44]}, "guest's Bader charge, e": -1.89, "guest's Bader volume, Å³": 22.8, "quanta of the guest's vibrations across the path, meV": [37, 50], "relaxation volume, Å³": 24.4, "strain energy of the fixed cell, eV": 0.07, "atoms around the guest (x y z from it, Å)": "Al 0.00 1.54 -1.54; Sc -1.89 -1.09 1.09; Sc 1.89 -1.09 1.09; Al 0.00 -2.73 -0.72; Al 0.00 0.72 2.73; Sc 1.65 -0.75 -2.27; Sc 1.65 2.27 0.75; Sc -1.65 -0.75 -2.27; Sc -1.65 2.27 0.75"}, "path": {"about": "These hops can be repeated without end, with any steps between forms that differ by under 0.35 Å, which are taken to have no barrier and aren't listed. Energies here are r²SCAN's with the quicker settings, which can be 0.1 eV or more off, over form A, which is the lowest. A form with no energy wasn't fully relaxed in DFT, and its shape may be a learned potential's.", "forms": {"A": {"energy, eV": 0.0, "form": "The guest lies 1.69 Å from the nearest site, which is one of Al.", "guest's nearest atoms' distances, Å": {"Al": [2.22, 2.22], "Sc": [2.43, 2.43, 2.43, 2.43]}}}, "hops": [{"from": "A", "to": "A", "in which": "the guest moves 2.38 Å", "top, eV": 1.08}]}, "notes_on_the_results": {"doubts": ["With the highest saddle the whole cell distorts (its far half by 0.11 Å), so its energy may depend much on the cell's size."]}, "run_times": ["a perfect crystal, relaxed in r²SCAN in VASP, 4 runs (1 to 2 atoms): 33 to 265 s each on 32 vCPUs (AMD EPYC, Intel Xeon).", "a perfect crystal, relaxed in PBEsol in VASP, 3 runs (1 to 2 atoms): 27 to 106 s each on 32 vCPUs (AMD EPYC).", "a perfect crystal, relaxed in RPBE in VASP, 3 runs (1 to 2 atoms): 27 to 97 s each on 32 vCPUs (AMD EPYC).", "a perfect crystal, relaxed in r²SCAN+rVV10 in VASP, 3 runs (1 to 2 atoms): 52 to 306 s each on 32 vCPUs (AMD EPYC).", "a reference gas, relaxed in r²SCAN in VASP, with its vibrations, 3 runs (2 to 3 atoms): 197 to 384 s each on 16 vCPUs (AMD EPYC).", "a reference gas, relaxed in PBEsol in VASP, with its vibrations, 3 runs (2 to 3 atoms): 159 to 232 s each on 16 vCPUs (AMD EPYC).", "a reference gas, relaxed in RPBE in VASP, with its vibrations, 3 runs (2 to 3 atoms): 90 to 222 s each on 16 vCPUs (AMD EPYC, Intel Xeon).", "a reference gas, relaxed in r²SCAN+rVV10 in VASP, with its vibrations, 3 runs (2 to 3 atoms): 550 to 1,131 s each on 16 vCPUs (AMD EPYC, Intel Xeon).", "single points in r²SCAN and r²SCAN+rVV10 in VASP, with Bader charges by critic2, and r²SCAN's levels on the fine mesh, 3 runs (108 to 109 atoms): 3,517 to 5,008 s each on 32 vCPUs (AMD EPYC).", "a PBEsol single point in VASP, on the coarse mesh, 3 runs (108 to 109 atoms): 768 to 929 s each on 16 vCPUs (AMD EPYC, Intel Xeon).", "a RPBE single point in VASP, on the coarse mesh, 3 runs (108 to 109 atoms): 857 to 1,581 s each on 16 vCPUs (AMD EPYC, Intel Xeon).", "a search for forms and paths with the learned potential PET-OMat-S 1.0, which only proposes structures (109 atoms): 147 s on 8 vCPUs (Intel Xeon).", "a search for forms and paths with the learned potential PET-MAD-S 1.6, which only proposes structures (109 atoms): 243 s on 8 vCPUs (Intel Xeon).", "the choice of the next runs, with any further paths from the learned potential PET-OMat-S 1.0, 3 runs: 2 s each on 4 vCPUs (AMD EPYC).", "a r²SCAN single point in VASP, to screen a proposed structure, 4 runs (109 atoms): 913 to 3,572 s each on 16 vCPUs (AMD EPYC, Intel Xeon).", "a r²SCAN relaxation in VASP, with the guest's force constants (109 atoms): 4,472 s on 32 vCPUs (AMD EPYC).", "a r²SCAN search for a saddle in VASP, with the guest's force constants and a descent to its ends (109 atoms): 8,426 s on 32 vCPUs (Intel Xeon).", "PBEsol single points in VASP, with and without spin, 2 runs (109 atoms): 1,718 to 2,025 s each on 16 vCPUs (AMD EPYC)."]}